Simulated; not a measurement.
{"material": "amorphous Al₅₀Si₂₅Y₂₅ oxide", "family": "silicate, aluminate and oxynitride glasses", "design": {"Al": 50, "Mg": 0, "Sr": 0, "La": 0, "Y": 25, "Sc": 0, "Ta": 0, "Ti": 0, "nitrogen": 0}, "nominal_atomic_percent": {"Al": 19.05, "Si": 9.52, "Y": 9.52, "O": 61.91}, "method": "One small cell of this glass, which a learned potential quenched from the melt. r²SCAN in the DFT code relaxed the atoms without spin, in a cell whose volume the potential had set, and HSE06 was run on the result. A gap lies between a cell's highest filled and lowest empty levels at Γ, so tail and defect states count. The formation energy is from the elements' crystals and O₂ and N₂ molecules, with no correction. The quench is many orders of magnitude faster than any real melt's, and the glass has no hydrogen or pores, so a deposited film may be denser or lighter. This composition may crystallise or unmix when it is really melted.", "check_against_measurements": "None of these values has been checked against measurements.", "atoms_in_the_cell": {"Al": 16, "O": 50, "Si": 7, "Y": 8}, "shows_crystalline_order": false, "formation_energy_ev_per_atom": -3.267, "r2scan_gap_ev": 4.557, "hse06_gap_ev": 5.601, "relaxation": {"converged": true, "steps": 5, "energy_change_ev": -0.074, "largest_force_left_ev_per_angstrom": 0.053}, "structure_from_the_learned_potential": {"cubic_cell_side_angstrom": 10.117, "positions_angstrom": {"Al": [[0.639, 9.629, 4.218], [2.43, 0.95, 6.07], [5.881, 8.543, 8.748], [8.135, 5.967, 8.463], [1.203, 1.923, 2.915], [7.818, 1.211, 9.442], [7.4, 2.434, 4.796], [3.934, 1.418, 2.066], [0.671, 2.091, 8.355], [3.026, 3.251, 9.928], [9.718, 5.765, 3.706], [0.79, 7.51, 5.734], [3.157, 4.363, 2.576], [5.364, 6.049, 4.681], [4.769, 3.084, 4.91], [6.802, 4.622, 2.7]], "O": [[5.949, 1.811, 5.699], [6.31, 3.807, 1.262], [1.486, 1.071, 4.506], [9.302, 7.271, 4.57], [6.989, 6.357, 5.248], [8.556, 4.864, 7.19], [3.93, 1.825, 0.312], [2.132, 5.965, 8.664], [0.94, 8.369, 9.333], [6.969, 8.321, 3.42], [4.822, 0.045, 2.699], [0.414, 9.262, 5.923], [5.627, 5.908, 2.919], [5.452, 7.564, 0.107], [7.544, 1.141, 3.614], [0.683, 3.399, 7.131], [4.047, 2.867, 3.191], [3.028, 5.96, 3.313], [7.579, 8.978, 5.774], [8.535, 3.31, 10.003], [9.637, 9.822, 2.939], [7.507, 7.595, 8.365], [1.555, 8.101, 3.964], [1.569, 3.616, 2.644], [1.298, 2.925, 9.793], [3.407, 4.624, 0.85], [6.882, 10.073, 8.495], [2.226, 0.866, 1.941], [4.417, 4.777, 5.455], [0.037, 7.084, 7.308], [2.487, 7.105, 6.216], [4.343, 9.658, 9.016], [3.431, 2.416, 5.971], [9.347, 1.083, 8.505], [6.401, 3.685, 4.13], [2.81, 7.954, 1.579], [9.661, 2.164, 2.338], [3.816, 3.764, 8.422], [2.005, 1.042, 7.818], [8.886, 2.91, 5.451], [3.658, 9.691, 6.083], [6.474, 2.404, 9.078], [8.535, 4.957, 2.725], [9.664, 5.977, 9.547], [4.744, 7.546, 7.534], [7.965, 0.626, 0.972], [0.353, 5.081, 5.211], [4.676, 7.731, 4.872], [6.677, 5.114, 9.148], [0.666, 6.257, 2.355]], "Si": [[3.827, 8.036, 6.26], [6.97, 3.707, 9.931], [9.577, 4.099, 6.259], [8.641, 0.871, 2.401], [0.759, 6.846, 8.792], [7.707, 7.708, 4.747], [2.027, 7.102, 2.729]], "Y": [[2.506, 9.693, 0.003], [5.859, 9.947, 4.618], [10.097, 4.238, 1.066], [4.767, 1.459, 8.086], [8.898, 9.152, 7.574], [5.121, 7.948, 2.163], [4.404, 5.871, 9.344], [2.599, 4.612, 6.718]]}}, "structure_relaxed_by_dft": {"cubic_cell_side_angstrom": 10.117, "positions_angstrom": {"Al": [[0.633, 9.633, 4.221], [2.415, 0.959, 6.079], [5.89, 8.535, 8.766], [8.141, 5.958, 8.434], [1.214, 1.94, 2.917], [7.825, 1.219, 9.462], [7.383, 2.424, 4.806], [3.945, 1.432, 2.048], [0.667, 2.097, 8.372], [3.014, 3.276, 9.921], [9.712, 5.776, 3.702], [0.788, 7.54, 5.745], [3.162, 4.384, 2.564], [5.379, 6.063, 4.694], [4.765, 3.093, 4.905], [6.801, 4.624, 2.712]], "O": [[5.921, 1.799, 5.684], [6.331, 3.803, 1.267], [1.477, 1.074, 4.509], [9.322, 7.284, 4.584], [7.009, 6.362, 5.239], [8.541, 4.839, 7.164], [3.919, 1.843, 0.288], [2.137, 5.958, 8.633], [0.944, 8.342, 9.317], [6.978, 8.323, 3.423], [4.821, 0.045, 2.678], [0.425, 9.284, 5.936], [5.624, 5.912, 2.931], [5.474, 7.523, 0.099], [7.53, 1.149, 3.604], [0.679, 3.399, 7.135], [4.053, 2.888, 3.173], [3.027, 5.975, 3.31], [7.597, 8.975, 5.777], [8.547, 3.28, 10.008], [9.623, 9.815, 2.95], [7.501, 7.585, 8.354], [1.571, 8.117, 3.97], [1.575, 3.632, 2.629], [1.292, 2.939, 9.801], [3.417, 4.65, 0.836], [6.886, 10.066, 8.5], [2.231, 0.885, 1.935], [4.418, 4.792, 5.458], [0.019, 7.078, 7.294], [2.481, 7.115, 6.213], [4.345, 9.639, 9.08], [3.398, 2.438, 5.94], [9.354, 1.074, 8.527], [6.406, 3.696, 4.15], [2.818, 7.96, 1.584], [9.668, 2.157, 2.33], [3.798, 3.76, 8.402], [2.022, 1.058, 7.84], [8.888, 2.851, 5.456], [3.657, 9.703, 6.114], [6.47, 2.396, 9.108], [8.537, 4.951, 2.726], [9.673, 5.951, 9.516], [4.724, 7.559, 7.547], [7.949, 0.615, 0.985], [0.335, 5.035, 5.186], [4.701, 7.748, 4.893], [6.694, 5.099, 9.148], [0.661, 6.278, 2.357]], "Si": [[3.823, 8.044, 6.26], [6.991, 3.703, 9.935], [9.569, 4.067, 6.247], [8.642, 0.87, 2.407], [0.756, 6.828, 8.764], [7.723, 7.714, 4.746], [2.023, 7.115, 2.732]], "Y": [[2.458, 9.689, 0.012], [5.859, 9.93, 4.603], [10.09, 4.24, 1.063], [4.764, 1.433, 8.148], [8.886, 9.141, 7.593], [5.143, 7.95, 2.135], [4.416, 5.876, 9.309], [2.581, 4.599, 6.704]]}}, "run_times": ["a learned potential's quench at 7 K/ps in LAMMPS, 4 melts to a run, 4 runs (399 atoms): 3,220 to 3,282 s each on 4 vCPUs (AMD EPYC).", "a learned potential's quench of 6 small cells in LAMMPS (79 atoms): 256 s on 4 vCPUs (AMD EPYC).", "r²SCAN relaxation, 6 runs (76 to 81 atoms): 17 to 23 s each on 16 vCPUs (AMD EPYC).", "r²SCAN single point, 6 runs (76 to 81 atoms): 6 to 8 s each on 16 vCPUs (AMD EPYC).", "HSE06 single point, 6 runs (76 to 81 atoms): 11 to 29 s each on 16 vCPUs (AMD EPYC)."]}